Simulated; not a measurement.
{"solid": "AlBr3", "about": "A crystal that was tested as a rival to conductors in their atomic layer deposition. It may be unstable, or no solid at these temperatures. It was relaxed from a database's structure, with no shaking. No other forms were searched, so this needn't be the lowest or the usual one.", "method": "Plane-wave PAW DFT, with no Hubbard U or spin–orbit coupling. rev-vdW-DF2 made the structures, and the other functionals are single points on those. Each energy had a search for lower electronic states, and is extrapolated to no smearing. optB88-vdW is close kin to rev-vdW-DF2, so their agreement shows little, and RPBE has no dispersion, which leaves layered and molecular crystals strained or unbound. Every functional's thermal terms come from rev-vdW-DF2's harmonic phonons (by phonopy), at a fixed volume, with no electronic, magnetic or configurational entropy. Melting, sublimation and other changes of phase are ignored.", "lab_check": "This sort of solid hasn't been checked against measurements here.", "formation_in_eV_an_atom": {"from": "solid Al and Br₂ as an ideal gas at 1 bar", "static_energy": {"rev-vdW-DF2": -1.332, "r²SCAN+rVV10": -1.454, "optB88-vdW": -1.423, "RPBE": -1.111}, "agreement_on_that": "The methods agree on the sign, and range over 0.34 eV an atom, or 26% of their mean.", "enthalpy_at_298_K": {"rev-vdW-DF2": -1.314, "r²SCAN+rVV10": -1.437, "optB88-vdW": -1.406, "RPBE": -1.093}, "free_energy_at_200_°C": {"rev-vdW-DF2": -1.05, "r²SCAN+rVV10": -1.172, "optB88-vdW": -1.142, "RPBE": -0.829}, "free_energy_at_300_°C": {"rev-vdW-DF2": -0.996, "r²SCAN+rVV10": -1.118, "optB88-vdW": -1.088, "RPBE": -0.775}, "free_energy_at_400_°C": {"rev-vdW-DF2": -0.943, "r²SCAN+rVV10": -1.065, "optB88-vdW": -1.035, "RPBE": -0.722}}, "in_rev-vdW-DF2": {"space_group": "P2_1/c (14)", "volume_in_Å³_an_atom": 33.22, "shortest_distances_in_Å": {"Al–Al": 3.341, "Al–Br": 2.253}, "structure": {"cell": {"a_Å": 7.541, "b_Å": 6.977, "c_Å": 10.174, "alpha": 90.0, "beta": 96.825, "gamma": 90.0}, "fractional_positions": "Al 0.7998 0.4056 0.9497; Al 0.2002 0.9056 0.5503; Al 0.2002 0.5944 0.0503; Al 0.7998 0.0944 0.4497; Br 0.5920 0.5885 0.8306; Br 0.4080 0.0885 0.6694; Br 0.4080 0.4115 0.1694; Br 0.5920 0.9115 0.3306; Br 0.7489 0.0951 0.9929; Br 0.2511 0.5951 0.5071; Br 0.2511 0.9049 0.0071; Br 0.7489 0.4049 0.4929; Br 0.0788 0.4292 0.8483; Br 0.9212 0.9292 0.6517; Br 0.9212 0.5708 0.1517; Br 0.0788 0.0708 0.3483"}, "phonons": {"atoms_in_the_supercell": 32, "highest_in_cm⁻¹_with_no_LO–TO_splitting": 476, "zero_point_energy_in_eV_an_atom": 0.028, "entropy_at_298_K_in_J/K_a_mole_of_formula_units": 179.5}}, "Kohn–Sham_gap_in_eV_on_the_k-mesh,_which_can_miss_the_band_edges_or_a_crossing": {"rev-vdW-DF2": 3.8, "r²SCAN+rVV10": 4.51, "optB88-vdW": 3.84, "RPBE": 4.13}, "run_times": ["rev-vdW-DF2 relaxation of a crystal (16 atoms): 10 s on 16 vCPUs (AMD EPYC).", "rev-vdW-DF2 single point, with a search for lower electronic states (16 atoms): 8 s on 16 vCPUs (AMD EPYC).", "r²SCAN+rVV10 single point, with a search for lower electronic states (16 atoms): 12 s on 16 vCPUs (AMD EPYC).", "optB88-vdW single point, with a search for lower electronic states (16 atoms): 12 s on 16 vCPUs (AMD EPYC).", "RPBE single point, with a search for lower electronic states (16 atoms): 7 s on 16 vCPUs (AMD EPYC).", "rev-vdW-DF2 forces for phonopy's finite displacements, in the DFT code (32 atoms): 69 s on 16 vCPUs (AMD EPYC)."]}